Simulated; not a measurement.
{"property": "how strain changes a point defect's energies", "host": "bixbyite Y2O3", "formula": "Y2O3", "defect": "Sn on a site of Y", "symbol": "Sn_Y", "method": "Plane-wave PAW DFT, in a supercell of 160 sites with one k-point away from Γ, Gaussian smearing of 0.01 eV and no symmetry, at 0 K and without vibrations, dispersion or spin–orbit coupling. Each charge starts from its own lowest site, structure and spin, which a search of many sites, rebonded shapes and random moves had found in r²SCAN and HSE06, without strain. HSE06 relaxed the atoms to 0.005 eV/Å without strain, and to 0.01 at each strain of the series. DD-r²SCAN and r²SCAN each moved the atoms again, without strain. Each method has its own lattice and elastic constants, and its cutoff's middle is 510 eV in HSE06, 570 eV in DD-r²SCAN and 570 eV in r²SCAN. DD-r²SCAN is a dielectric-dependent global hybrid on r²SCAN, whose 26.7% of exact exchange is the inverse of r²SCAN's optical permittivity. Each relaxed cell was searched for lower electronic states. A strained one starts from the unstrained structure and magnetic order, so another form may come lower under strain. Dipoles come from the stress less the perfect supercell's, averaged over the defect's own symmetry. Charged formation energies have Kumagai and Oba's correction, with r²SCAN's static permittivity and its slope in the strain. Their dipoles take the band edge's own slope, in place of the program's estimated offset.", "known_error": "Against measurements, and as a share of their mean size, HSE06 missed the volumes of 12 dopants in Si, Ge, GaAs and diamond by 20% on average, the pressure shifts of 16 levels in Si, Ge, GaAs and InP by 19%, and the traceless dipoles of 6 defects in Si and diamond by 26%, with every clear sign right. Most of those levels' shifts are largely the band's own. No other host was checked, and so no oxide or nitride.", "definitions": "Strain and stress are positive in tension. The conventional cell's a lies along x and its b in the plane of x and y, and tensors are listed as xx, yy, zz, yz, xz and xy. The elastic dipole is minus the formation energy's slope in the strain, with the atoms' chemical potentials fixed. The relaxation volume is that energy's slope in the pressure, where 1 Å³ is 6.24 meV/GPa. It's the crystal's change of volume at a fixed number of sites. An atom's listed neighbours are only its nearest, and may leave out bonds that are over about a tenth longer. A charged defect's values depend on where its electrons go, and have the Fermi level tied to the valence band's top unless they name the conduction band. Where a strain splits either edge, dipoles and slopes take its mean, while the series takes the highest valence state and the lowest conduction one. Under biaxial strain the crystal is a film on the named plane with a free face, and under uniaxial stress a bar along the named direction with free sides, both by linear elasticity. Slopes are for the printed orientation under each equivalent plane or direction. The series takes at each sign the one that lowers the energy most, as if the defect could turn. Each charge is oriented and turned by itself, so the difference of two charges' printed slopes needn't be a level's. The values hold only for the printed form and its copies under the host's symmetry. Any form on an unlike site or along an unlike bond wasn't strained, though it can lie close in energy and have slopes of the other sign.", "notes": ["By the search it can also take the charge -3, at which it wasn't strained."], "host_crystal": {"space_group": "Ia-3", "a_b_c_Å": {"HSE06": [10.587, 10.587, 10.587], "DD-r²SCAN": [10.566, 10.566, 10.566], "r²SCAN": [10.609, 10.609, 10.609]}, "volume_per_atom_Å3": {"HSE06": 14.83, "DD-r²SCAN": 14.75, "r²SCAN": 14.93}, "bulk_modulus_GPa": {"HSE06": 149, "DD-r²SCAN": 156, "r²SCAN": 149}, "elastic_constants_in_HSE06_GPa": {"C11": 226, "C12": 110, "C44": 76}, "band_gap_eV": {"HSE06": 5.69, "DD-r²SCAN": 6.87, "r²SCAN": 4.67}, "gap_under_pressure_meV_per_GPa": {"HSE06": 28.9, "DD-r²SCAN": 29.2, "r²SCAN": 27.2}, "dipole_to_add_per_unit_charge_for_the_conduction_band_in_HSE06_eV": [4.3, 4.3, 4.3, 0.0, 0.0, 0.0]}, "states": [{"charge": 1, "net_spin_μB": 0, "structure_in_HSE06": {"point_group_within_0.1_Å": "-3", "in_words": "One Sn has 6 O at 2.11 Å, and lies on a site of Y, which in the perfect crystal has 6 neighbours at a mean 2.28 Å.", "nearest_atoms_Å": ["Sn 0.00 0.00 0.00", "O -1.31 1.39 -0.90", "O -0.90 -1.31 -1.39", "O 1.31 -1.39 0.90", "O 0.90 1.31 1.39", "O 1.39 0.90 -1.31", "O -1.39 -0.90 1.31"]}, "Bader_charges_and_volumes_in_HSE06": "Sn +2.53 e and 10.7 Å³; the perfect host's O -1.49 e and 16.2 Å³; the perfect host's Y +2.23 e and 12.8 Å³", "elastic_dipole_eV": {"HSE06": [-7.5, -7.5, -7.5, 0.8, -0.8, -0.8], "DD-r²SCAN": [-8.6, -8.6, -8.6, 0.8, -0.8, -0.8], "r²SCAN": [-7.4, -7.4, -7.4, 0.7, -0.7, -0.7]}, "relaxation_volume_Å3": {"HSE06": -8.1, "DD-r²SCAN": -8.8, "r²SCAN": -8.0}, "relaxation_volume_with_the_Fermi_level_at_the_conduction_band_Å3": {"HSE06": -3.4, "DD-r²SCAN": -4.1, "r²SCAN": -3.6}, "slopes_of_the_formation_energy": {"meV_per_%_of_biaxial_strain": {"(0 0 1), (0 1 0), (1 0 0)": {"HSE06": 77, "DD-r²SCAN": 86, "r²SCAN": 74}}, "meV_per_%_of_strain_under_uniaxial_stress": {"[1 1 0], [1 0 1], [0 1 -1]": {"HSE06": 41, "DD-r²SCAN": 44, "r²SCAN": 38}, "[1 -1 0], [1 0 -1], [0 1 1]": {"HSE06": 21, "DD-r²SCAN": 25, "r²SCAN": 21}}}}, {"charge": -1, "net_spin_μB": 0, "structure_in_HSE06": {"point_group_within_0.1_Å": "3", "in_words": "One Sn has 3 O at 2.35 to 2.36 Å and 3 O at 2.55 Å, and lies on a site of Y, which in the perfect crystal has 6 neighbours at a mean 2.28 Å. The host's other largest moves are O by 0.33 Å, O by 0.33 Å and O by 0.33 Å.", "nearest_atoms_Å": ["Sn 0.00 0.00 0.00", "O -1.02 -1.43 -1.57", "O 1.43 -1.56 1.02", "O 1.56 1.02 -1.44", "O -1.45 1.62 -1.33", "O 1.33 1.45 1.62", "O -1.62 -1.33 1.45"]}, "Bader_charges_and_volumes_in_HSE06": "Sn +1.42 e and 20.0 Å³", "elastic_dipole_eV": {"HSE06": [7.4, 7.4, 7.4, 0.3, -0.3, -0.3], "DD-r²SCAN": [6.3, 6.3, 6.3, 0.2, -0.2, -0.2], "r²SCAN": [6.7, 6.7, 6.7, 0.3, -0.3, -0.3]}, "relaxation_volume_Å3": {"HSE06": 7.9, "DD-r²SCAN": 6.5, "r²SCAN": 7.2}, "relaxation_volume_with_the_Fermi_level_at_the_conduction_band_Å3": {"HSE06": 3.3, "DD-r²SCAN": 1.8, "r²SCAN": 2.9}, "slopes_of_the_formation_energy": {"meV_per_%_of_biaxial_strain": {"(0 0 1), (0 1 0), (1 0 0)": {"HSE06": -75, "DD-r²SCAN": -64, "r²SCAN": -67}}, "meV_per_%_of_strain_under_uniaxial_stress": {"[1 1 0], [1 0 1], [0 1 -1]": {"HSE06": -27, "DD-r²SCAN": -24, "r²SCAN": -24}, "[1 -1 0], [1 0 -1], [0 1 1]": {"HSE06": -34, "DD-r²SCAN": -28, "r²SCAN": -30}}}}], "levels": [{"transition": "(+1/-1)", "above_the_valence_band_eV": {"HSE06": 4.04, "DD-r²SCAN": 4.95, "r²SCAN": 3.29}, "growth_of_its_distance_from_the_valence_band_meV_per_GPa": {"HSE06": 50, "DD-r²SCAN": 48, "r²SCAN": 47}, "growth_of_its_distance_from_the_conduction_band_meV_per_GPa": {"HSE06": -21, "DD-r²SCAN": -19, "r²SCAN": -20}}], "agreement_of_the_methods": "Each of the defect's volumes and slopes has 3 methods. Of the 12 that aren't close to zero, they agree on every sign, and their range is a median 15% of the largest size. They agree on the order of the charges' volumes.", "series_in_HSE06": {"hydrostatic_pressure": {"volume_change_%": [-1.5, 0.0, 1.5], "pressure_GPa": [2.31, 0.0, -2.16], "band_gap_eV": [5.75, 5.685, 5.621], "charge_+1": {"change_in_formation_energy_meV": [-114, 0, 109], "the_same_at_the_conduction_band_meV": [-50, 0, 45], "mean_distance_from_Sn_to_its_6_nearest_O_Å": [2.102, 2.111, 2.12]}, "charge_-1": {"change_in_formation_energy_meV": [108, 0, -112], "mean_distance_from_Sn_to_its_6_nearest_O_Å": [2.436, 2.453, 2.47]}, "(+1/-1)_above_the_valence_band_eV": [4.153, 4.042, 3.932]}, "biaxial_strain_on_(0 0 1)_unless_another_is_named": {"strain_%": [-2.0, -1.0, 0.0, 1.0, 2.0], "stress_GPa": [-4.82, -2.34, 0.0, 2.22, 4.31], "volume_change_per_unit_strain": 1.02, "band_gap_eV": [5.732, 5.714, 5.685, 5.617, 5.537], "rise_of_the_valence_top_beyond_its_mean_slope_meV": [33, 13, 0, 23, 56], "charge_+1": {"change_in_formation_energy_meV": [-122, -63, 0, 98, 205], "the_same_at_the_conduction_band_meV": [-75, -35, 0, 30, 57], "mean_distance_from_Sn_to_its_6_nearest_O_Å": [2.1, 2.105, 2.111, 2.117, 2.124]}, "charge_-1": {"change_in_formation_energy_meV": [93, 56, 0, -103, -238], "mean_distance_from_Sn_to_its_6_nearest_O_Å": [2.433, 2.442, 2.453, 2.465, 2.497]}, "(+1/-1)_above_the_valence_band_eV": [4.15, 4.102, 4.042, 3.942, 3.821]}, "uniaxial_stress_along_[1 1 0]_unless_another_is_named": {"strain_%": [-1.0, 0.0, 1.0], "stress_GPa": [-1.86, 0.0, 1.8], "volume_change_per_unit_strain": 0.41, "band_gap_eV": [5.696, 5.685, 5.658], "rise_of_the_valence_top_beyond_its_mean_slope_meV": [5, 0, 8], "charge_+1": {"direction": ["[1 1 0]", null, "[1 -1 0]"], "change_in_formation_energy_meV": [-35, 0, 28], "the_same_at_the_conduction_band_meV": [-25, 0, 1], "mean_distance_from_Sn_to_its_6_nearest_O_Å": [2.109, 2.111, 2.114]}, "charge_-1": {"direction": ["[1 1 0]", null, "[1 -1 0]"], "change_in_formation_energy_meV": [19, 0, -45], "mean_distance_from_Sn_to_its_6_nearest_O_Å": [2.45, 2.453, 2.459]}, "(+1/-1)_above_the_valence_band_eV": [4.07, 4.042, 4.006]}}, "run_times": ["HSE06 relaxation and search for lower states of the perfect supercell, in the DFT code (160 atoms): 39 s on one H200.", "HSE06 relaxation and search for lower states, in the DFT code, 2 runs (160 atoms): 40 to 43 s each on one H100.", "HSE06 relaxations and searches for lower states under strain of the perfect supercell, in the DFT code, 4 runs (160 atoms): 63 to 116 s each on one H200.", "HSE06 relaxations and searches for lower states under strain, in the DFT code, 2 runs (160 atoms): 262 to 385 s each on one H100.", "DD-r²SCAN relaxation and search for lower states of the perfect supercell, in the DFT code (160 atoms): 51 s on one H200.", "DD-r²SCAN relaxation and search for lower states, in the DFT code, 2 runs (160 atoms): 57 to 62 s each on one H100.", "r²SCAN relaxation and search for lower states of the perfect supercell, in the DFT code (160 atoms): 117 s on 16 vCPUs (AMD EPYC).", "r²SCAN relaxation and search for lower states, in the DFT code, 2 runs (160 atoms): 131 to 396 s each on 16 vCPUs (AMD EPYC, Intel Xeon)."]}